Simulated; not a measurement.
{"formula": "YZrRh", "space_group": "Pnma", "property": "plasma frequency and Fermi velocity", "method": {"name": "r²SCAN", "program": "The DFT code and BoltzTraP2 26.3.1", "known_error": "In our tests on 28 metals, its plasma frequencies missed the measured ones by 13% in the median and were mostly too high, most of all in the magnets Fe and FeSn, at 1.7 and 2.6 times the measured."}, "notes": ["BoltzTraP2 interpolated the bands from 882 irreducible k-points. The sums over the Fermi surface are at 300 K, without spin–orbit coupling. The plasma frequency is Drude's, unscreened. All electrons are taken to have one mean free path λ, which isn't calculated. Correlations that make electrons heavier are left out."], "values": {"plasma_frequency_eV": 2.53, "rms_fermi_velocity_1e5_m_per_s": 2.49, "resistivity_times_mean_free_path_1e-16_ohm_m2": 20.9, "lowest_plasma_frequency_eV": 2.15, "highest_plasma_frequency_eV": 3.11, "resistivity_times_mean_free_path_along_best_axis_1e-16_ohm_m2": 14.7, "resistivity_times_mean_free_path_along_worst_axis_1e-16_ohm_m2": 30.2}, "structure": {"cell": {"a": 7.015, "b": 4.646, "c": 8.241}, "sites": [["Y", "4c", 0.0155, 0.25, 0.1772], ["Zr", "4c", 0.1406, 0.25, 0.5799], ["Rh", "4c", 0.2729, 0.25, 0.9157]], "relaxed_in": "r²SCAN", "starting_structure": "a guess, made by putting other elements into another crystal's structure, and relaxing or resizing it with learned potentials"}, "ground_state": {"method": "r²SCAN", "program": "dft", "energy_above_hull_meV_per_atom": 0, "magnetic_order": "none"}, "notes_on_the_results": {"notes": ["The plasma frequency is 3.11 eV along b, 2.21 along a and 2.15 along c, with a root mean square of 2.53. On their own k-mesh, these sums have 0.88 states per eV and atom at the Fermi level.", "The resistivity times λ is 14.7 × 10⁻¹⁶ Ω m² along b, 23.6 along a and 30.2 along c, with a harmonic mean of 20.9."]}, "run_times": {"this_property": ["r²SCAN single point with band energies, 7 runs (12 atoms, 168 k-points): from 9 s (bands at 60 k-points) to 38 s (bands at 882 k-points) on 16 vCPUs (AMD EPYC), summing to 2.5 min.", "BoltzTraP2, band interpolation and Boltzmann transport, 4 runs (12 atoms, 8 bands): from 2 s (60 irreducible k-points) to 7 s (882 irreducible k-points) on 4 vCPUs (AMD EPYC), summing to 15 s.", "Together these used 40 vCPU-minutes."]}}